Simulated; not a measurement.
{"reaction": "Pt(MeCp)(CH3)3 + AlH3 → PtH(CH3)3 + AlH2(MeCp)", "what": "Exchange of ligands in the gas: MeCp on Pt changes places with H on the Al of AlH3.", "abbreviations": {"MeCp": "methylcyclopentadienyl, C6H7"}, "about": "One reaction of two uncharged molecules in the gas. The first is a precursor for atomic layer or chemical vapour deposition, a fragment of one or the product of its earlier exchanges, and the other a co-reactant, etchant, by-product or radical that it may meet. Such reactions run where doses overlap, and are only analogues of those on a surface. The reaction was listed by rule, so the same pair may react faster in another way, and its molecules may never have been made. Each is taken as a monomer, though some, such as BH3 and many of Al's, dimerise. Formulas show which atoms are joined, and no multiple bonds.", "method": {"program": "PySCF 2.15.1, in Gaussian basis sets with density fitting. Elements beyond Kr have scalar-relativistic core potentials, and lighter ones no relativity.", "search": "The learned potential OrbMol-v2 searched each molecule's shapes, conformers and spins. It sought the path from random guesses with the bonds half made, and by drawing the free molecules together, and followed each saddle down on both sides. Isomers of one complex are taken to interconvert freely.", "structures": "The lowest few forms of each molecule and the lowest path's saddles were relaxed in ωB97X-D3(BJ), in def2-TZVP with def2-SVP on C and H. So were that path's intermediates, and the reactants' complex and the deepest one where the potential binds them by over 34 kJ/mol, in one whole spin. That functional also gave the harmonic vibrations (by finite differences), the dipoles, the Mayer bond orders and the Hirshfeld charges, whose free atoms are spherical, spin-restricted Hartree–Fock ones.", "energies": "Single points on those structures in def2-TZVPD, with no counterpoise correction. ωB97M-V is the main method, and each molecule has the spin that is lowest in it. Open shells are unrestricted, and so is a singlet saddle, pair's complex or molecule with a partly filled d shell, where ωB97X-D3(BJ) finds that lower. Those states were tested for stability only in that functional, from which the others start. The d⁰ molecules of Cr, Ru and Os were tested too, unless a doubt says otherwise, but are taken as open shells only where all four functionals prefer that by 8 kJ/mol or more, since exact exchange favours it. Other singlet molecules are restricted and untested. r²SCAN has no exact exchange, and usually puts barriers too low. Spin–orbit coupling is left out, but for the levels of free O, OH and halogen atoms, which are from separate first-order PBE0 runs in our DFT code.", "thermal_terms": "Ideal gases at 1 bar, of rigid rotors with unscaled harmonic vibrations, each in one conformer. The entropy of modes under about 100 cm⁻¹ is damped by Grimme's formula. All the methods share these terms.", "rates": "Transition-state theory from the free reactants over each saddle, with Eckart's tunnelling. That is in series with their meeting, as hard spheres 5 Å across, and with the products' parting, by detailed balance with such a meeting (or for a single product, with its falling apart at kT/h). They're forward rates, in the limit of high pressure, with any complex in a steady state. An error of 10 kJ/mol changes one eightfold at 300 °C. The shared entropies' error can be tenfold too, and isn't in the spread."}, "known_errors": ["Against measurements on small molecules, ωB97M-V missed three of our five marks. Its reaction enthalpies are off by 7 kJ/mol on average (8%) in 27 cases with no transition metal, which passed, and by 20 (24%) in 14 with one, which missed. Its 16 rates of abstraction are off threefold on average, which passed. Its 12 other rates are off twentyfold, and their changes between like cases by 106%, which missed. The worst are its only two of transition metals: Ti(NMe2)4 with NH3 is ten million times too slow, for no known reason, and Fe(CO)4 with H2, which changes spin, 20,000 times too fast. Its 20 activation energies are off by 7 kJ/mol (42%), which missed. In that order CCSD(T), which lacks that Ti case, is off by 6%, 16%, elevenfold, eightfold and 21%. Four more cases have no calculated rate. Nearly all the rates are of silanes and germanes, and none is of Mo, W, Ru, Rh or Ir, nor of an exchange between centres, a silylation, an addition to an oxo or a transfer of O.", "In 47 random cases with a rate, most of them small, a separate search from other random starts gave one over ten times higher in 1 (2%), by 300,000 times, and over ten times lower in 2.", "DFT refines only the potential's lowest saddle for a stage, unless that fails. "], "molecules": {"Pt(MeCp)(CH3)3": {"spin": "singlet", "reacting_bonds": ["Pt–C 2.31 Å, order 0.29; summed over that group's 5 donor atoms, 1.36"], "charges_e": ["Pt +0.49"], "dipole_D": 1.75, "symmetry_number": 1}, "AlH3": {"spin": "singlet", "reacting_bonds": ["Al–H 1.59 Å, order 0.95"], "charges_e": ["Al +0.49"], "dipole_D": 0.0, "symmetry_number": 6}, "PtH(CH3)3": {"spin": "singlet", "reacting_bonds": ["Pt–H 1.64 Å, order 0.82"], "charges_e": ["Pt +0.46"], "dipole_D": 0.55, "symmetry_number": 1}, "AlH2(MeCp)": {"spin": "singlet", "reacting_bonds": ["Al–C 2.22 Å, order 0.47; summed over that group's 5 donor atoms, 1.86"], "charges_e": ["Al +0.39"], "dipole_D": 2.04, "symmetry_number": 1}}, "reaction_enthalpy_at_298_K_kJ_mol": {"ωB97M-V": 87.7, "PBE0-D3(BJ)": 76.3, "r²SCAN-D4": 69.8, "range": "17.9 kJ/mol, 23% of their mean size", "signs": "agree"}, "of_which_zero_point_kJ_mol": 1.5, "reaction_entropy_at_298_K_J_mol_K": 53.9, "ωB97M-V_reaction_free_energy_at_1_bar_kJ_mol": {"100 °C": 67.4, "200 °C": 61.6, "300 °C": 55.9, "400 °C": 50.1}, "paths": [{"whole_spin": "singlet", "tries": 64, "path": "The lowest found. A lower one may exist.", "stages": [{"saddle_between": "the reactants' complex and an intermediate with both the old and the new bonds, by descents on the potential, whose saddle is like this one", "imaginary_mode_cm-1": "214i", "enthalpy_over_the_free_reactants_at_298_K_kJ_mol": {"ωB97M-V": 7.5, "PW6B95-D3(BJ)": -4.9, "PBE0-D3(BJ)": -4.1, "r²SCAN-D4": -9.7, "range": "17.2 kJ/mol, of values near zero", "signs": "differ"}, "of_which_zero_point_kJ_mol": 9.3, "entropy_at_298_K_J_mol_K": -162.5, "parting": ["Pt–C 2.32 Å, order 0.25; summed over that group's 5 donor atoms, 0.94", "Al–H 1.59 Å, order 0.82"], "forming": ["Pt–H 2.66 Å, order 0.11", "Al–C 2.28 Å, order 0.36; summed over that group's 5 donor atoms, 0.39"], "charge_on_the_first_reactants_atoms_e": 0.29, "structure_Å": "Pt 0.00 0.00 0.00; C 0.60 -0.67 -1.83; H 1.01 -1.68 -1.71; H -0.28 -0.70 -2.48; H 1.37 -0.03 -2.28; C 1.91 -0.29 0.59; H 2.00 -1.32 0.97; H 2.15 0.42 1.39; H 2.60 -0.16 -0.25; C 0.59 1.84 -0.64; H 0.27 2.56 0.13; H 0.09 2.07 -1.59; H 1.68 1.91 -0.77; C -1.41 1.82 2.67; H -2.18 1.88 3.45; H -1.60 2.63 1.95; H -0.43 1.99 3.14; C -1.45 0.49 1.99; C -0.56 -0.59 2.18; H 0.30 -0.58 2.84; C -1.00 -1.70 1.36; H -0.53 -2.69 1.31; C -2.20 -1.33 0.74; H -2.81 -1.96 0.08; C -2.50 0.02 1.10; H -3.53 0.41 1.16; Al -2.88 1.19 -0.82; H -1.79 0.66 -1.85; H -2.69 2.67 -0.27; H -4.36 0.65 -1.09"}, {"no_barrier": "On the potential the free products can fall together into an intermediate with both the old and the new bonds with no barrier. ωB97X-D3(BJ) single points at 23 places on that approach, from +6 to -246 kJ/mol over those molecules in their lowest spins, show none over 4 kJ/mol, though one between two of them wouldn't show, and that functional and basis tend to bind more than ωB97M-V does."}], "lowest_complexes_found": [{"what": "the products' complex", "enthalpy_over_the_free_reactants_at_298_K_kJ_mol": {"ωB97M-V": -132.6, "PW6B95-D3(BJ)": -133.7, "PBE0-D3(BJ)": -148.9, "r²SCAN-D4": -155.6, "range": "23.0 kJ/mol, 16% of their mean size", "signs": "agree"}, "entropy_at_298_K_J_mol_K": -157.7, "parting": ["Pt–C 2.49 Å, order 0.28; summed over that group's 5 donor atoms, 0.48", "Al–H 3.67 Å, order 0.00"], "forming": ["Pt–H 1.54 Å, order 0.85", "Al–C 2.04 Å, order 0.73; summed over that group's 5 donor atoms, 0.99"], "other_bonds_between_the_two": ["Pt–Al 2.47 Å, order 0.40", "Pt–H 1.74 Å, order 0.43", "C–Al 2.05 Å, order 0.83"], "charge_on_the_first_reactants_atoms_e": -0.05}, {"what": "an intermediate with both the old and the new bonds", "enthalpy_over_the_free_reactants_at_298_K_kJ_mol": {"ωB97M-V": -119.4, "PW6B95-D3(BJ)": -129.5, "PBE0-D3(BJ)": -138.5, "r²SCAN-D4": -146.1, "range": "26.7 kJ/mol, 20% of their mean size", "signs": "agree"}, "entropy_at_298_K_J_mol_K": -160.9, "parting": ["Pt–C 2.54 Å, order 0.23; summed over that group's 5 donor atoms, 0.31", "Al–H 1.81 Å, order 0.48"], "forming": ["Pt–H 1.74 Å, order 0.42", "Al–C 2.18 Å, order 0.45; summed over that group's 5 donor atoms, 1.40"], "other_bonds_between_the_two": ["Pt–Al 2.42 Å, order 0.52", "Pt–H 1.75 Å, order 0.44"], "charge_on_the_first_reactants_atoms_e": 0.01}, {"what": "the reactants' complex", "enthalpy_over_the_free_reactants_at_298_K_kJ_mol": {"ωB97M-V": -30.8, "PW6B95-D3(BJ)": -39.3, "PBE0-D3(BJ)": -33.7, "r²SCAN-D4": -30.2, "range": "9.1 kJ/mol, 27% of their mean size", "signs": "agree"}, "entropy_at_298_K_J_mol_K": -177.7, "parting": ["Pt–C 2.28 Å, order 0.31; summed over that group's 5 donor atoms, 1.54", "Al–H 1.60 Å, order 0.94"], "forming": ["Pt–H 3.45 Å, order 0.00", "Al–C 2.96 Å, order 0.06"], "other_bonds_between_the_two": ["Pt–Al 2.85 Å, order 0.22"], "charge_on_the_first_reactants_atoms_e": 0.32}]}], "rates": {"°C": [100, 200, 300, 400], "log10_rate_constant_cm3_per_molecule_and_s": {"ωB97M-V": [-19.0, -16.4, -15.3, -14.9], "PBE0-D3(BJ)": [-17.4, -15.1, -14.2, -14.0], "r²SCAN-D4": [-16.5, -14.4, -13.7, -13.6], "range": [2.5, 2.0, 1.6, 1.3]}, "ωB97M-V_log10_chance_per_collision": [-9.7, -7.1, -6.0, -5.7], "ωB97M-V_limited_at_300_°C_by": "a saddle", "ωB97M-V_tunnelling_factor_at_the_highest_saddle": [1.0, 1.0, 1.0, 1.0]}, "doubts": ["Some of these results are doubtful; see the notes after them."], "notes_on_the_results": {"doubts": ["PtH(CH3)3 didn't converge in PW6B95-D3(BJ).", "In ωB97X-D3(BJ) PtH(CH3)3 has a singlet form at least 114 kJ/mol lower, in which a new C–H bond has formed, so it may not last.", "At 100 °C and 1 bar a complex's free energy in ωB97M-V is 74 kJ/mol under both the free reactants' and the products'. So once collisions have cooled it the pair can be held there, and the products may come far more slowly than this rate, which counts only free reactants."]}, "run_times": ["search over shapes, conformers and spins, with the learned potential OrbMol-v2 (26 atoms): 144 s on 16 vCPUs (AMD EPYC).", "ωB97X-D3(BJ) relaxations and vibrations, and single points in four functionals, in PySCF, 3 runs (14 to 26 atoms): 487 to 2,424 s each on 8 vCPUs (AMD EPYC, Intel Xeon).", "search over shapes, conformers and spins, with the learned potential OrbMol-v2, 3 runs (4 to 16 atoms): 13 to 61 s each on 4 vCPUs (AMD EPYC, Intel Xeon).", "ωB97X-D3(BJ) relaxations and vibrations, and single points in four functionals, in PySCF (4 atoms): 15 s on 4 vCPUs (AMD EPYC).", "search for a reaction's path, with the learned potential OrbMol-v2 (30 atoms): 1,511 s on 16 vCPUs (AMD EPYC).", "ωB97X-D3(BJ) saddle search and vibrations, and single points in four functionals, in PySCF (30 atoms): 2,391 s on 16 vCPUs (AMD EPYC).", "ωB97X-D3(BJ) single points along a path, in PySCF (30 atoms): 1,172 s on 16 vCPUs (AMD EPYC).", "ωB97X-D3(BJ) relaxation of a complex, its vibrations, and single points in four functionals, in PySCF, 3 runs (30 atoms): 2,437 to 6,818 s each on 16 vCPUs (AMD EPYC).", "ωB97X-D3(BJ) relaxations and vibrations, and single points in four functionals, in PySCF (14 atoms): 176 s on 16 vCPUs (AMD EPYC)."]}